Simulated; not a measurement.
{"material": "Fm-3m Mg₂Sn(110) on I-43d Th₃P₄(110)", "family": "junctions of semiconductors and insulators", "design": {"substrate": "Th3P4", "film": "Mg2Sn", "fit": 1}, "method": "One abrupt interface between two stoichiometric slabs in vacuum, at 0 K, with the film strained to the substrate. Indices are on the axes of each space group's standard setting. Each crystal was relaxed beforehand in r²SCAN+rVV10 in VASP. The learned potential PET-MAD ranked its faces and endings, and with D3 chose the arrangement, and but for magnetic metals and some other magnets set the film's thinning and inner displacements and each slab's far face, which DFT holds as they are. r²SCAN+rVV10 in our DFT code (PAW, 480 eV, dipole correction) relaxed up to 6 Å on each side of the interface, and the same atoms of each slab alone, for up to three pairs of endings. The values are those of the pair with the highest work of separation less the cost of its two cuts, which is the potential's less what the bare slabs gain in DFT. Band edges are those of the unstrained bulk crystals in HSE06, plus any spin–orbit shift from r²SCAN in VASP, lined up by the atoms' potentials in each slab's middle, and followed to the interface along any field there.", "check_against_measurements": {"summary": "The valence offsets were compared with published measurements on 103 pairs, whatever face was measured, and the conduction offsets on 40, many of them derived from measured gaps. They were 0.91 and 0.93 eV off (root mean square). Half of the valence offsets were within 0.38 eV, but 19 missed by over 1 eV, and the worst by 3.9 eV. Sorted afterwards, those with a face that is said to be made neutral by a partly filled plane, or with a warning of a field, did no better than predicting no change, and those with a gap of over 6 eV were about 1.2 eV off. The work and the dipole are unchecked. About a fifth of the library was added after this comparison: most of its magnets, ordered alloys and semimetals, every crystal of over 24 atoms, and those with Pr, Nd or a noble gas.", "properties": {"valence offset": {"bar": "missed, with a mean error in a change of 0.92 eV, against a bar of 0.35 and 1.76 for predicting no change", "least_change_taken_as_resolved": "0.95 eV"}, "conduction offset": {"bar": "missed, with a mean error in a change of 0.70 eV, against a bar of 0.35 and 1.42 for predicting no change", "least_change_taken_as_resolved": "0.95 eV"}}}, "known_limit": "Our DFT code often warns that a k-mesh, which is shifted off Γ, lacks the crystal's symmetry. For 107 bulk crystals with that warning, the HSE06 gaps were within 0.1 eV of VASP's. Its effect on the slabs is untested.", "warnings": ["Nothing tests how far the two crystals would react in time, or whether this interface could be grown. Other faces, endings or oxygen contents can give very different values."], "caution": "Some of these results are doubtful; see the notes after them.", "substrate": {"formula": "Th3P4", "space_group": "I-43d", "lattice_lengths_A": [8.649, 8.649, 8.649], "face": "(110)", "cells_in_the_ending": 1, "outer_planes_before_relaxing": "P, ThP at 0.9 Å, Th at 1.5 Å, ThP at 2.2 Å (the cut goes through a plane of P₂, and leaves it partly filled, with P)", "on_the_relaxed_bare_face": "each element's outermost atom lies at a depth of 0.0 Å for P and 0.8 Å for Th", "hse06_gap_eV": 0.55, "r2scan_rvv10_gap_without_spin_orbit_coupling_eV": 0.49, "spin_orbit_coupling_included": true, "bare_ionisation_energy_eV": 4.96, "bare_electron_affinity_eV": 4.41}, "film": {"formula": "Mg2Sn", "space_group": "Fm-3m", "lattice_lengths_A": [6.737, 6.737, 6.737], "face": "(110)", "cells_in_the_ending": 1, "outer_planes_before_relaxing": "Mg₂Sn, Mg₂Sn at 2.4 Å", "on_the_relaxed_bare_face": "each element's outermost atom lies at a depth of 0.0 Å for Sn and 0.3 Å for Mg", "note": "The lattice lengths are the unstrained crystal's, and the bare levels the strained film's.", "hse06_gap_eV": 0.04, "r2scan_rvv10_gap_without_spin_orbit_coupling_eV": 0.2, "spin_orbit_coupling_included": true, "bare_ionisation_energy_eV": 4.06, "bare_electron_affinity_eV": 4.02}, "fit": "3 cells of Mg₂Sn(110) on 2 of Th₃P₄(110), with [1-1-2] along [001], in 105.8 Å² and 202 atoms; the film is strained by +4.8% and +4.8% in the plane and −2.3% along its normal", "values": {"valence_offset_eV": 0.84, "conduction_offset_eV": 0.34, "work_of_separation_J_per_m2": 1.45, "shortest_distance_across_A": 2.54, "interface_dipole_eV": -0.06, "alignment": "a broken gap (type III), with the lower conduction edge in Th₃P₄ and the higher valence edge in Mg₂Sn"}, "standard_errors": {"valence_offset_eV": 0.2, "conduction_offset_eV": 0.2, "interface_dipole_eV": 0.2}, "definitions": {"valence_offset_eV": "The film's valence edge less the substrate's.", "conduction_offset_eV": "The film's conduction edge less the substrate's.", "work_of_separation_J_per_m2": "The energy to part the interface into two relaxed slabs, with the film still strained.", "shortest_distance_across_A": "The shortest distance between an atom of the substrate and one of the film.", "interface_dipole_eV": "How far joining raises the film's levels against the substrate's, from where a common vacuum level puts them.", "standard_errors": "Rough allowances for tied endings, a field in a slab, charge in r²SCAN's bands or a semimetal's gap on the k-mesh. They aren't statistical, and leave out the method's own error."}, "search": ["the learned potential PET-MAD, with D3's dispersion, relaxed 32 placings, and has a work of separation of 1.48 J/m² for this one", "Th₃P₄ ends, before relaxing and in one cell of its face, in P, ThP at 0.9 Å, Th at 1.5 Å, ThP at 2.2 Å (the cut goes through a plane of P₂, and leaves it partly filled, with P)", "Mg₂Sn ends, before relaxing and in one cell of its face, in Mg₂Sn, Mg₂Sn at 2.4 Å"], "other_endings": [], "bonding": "shortest distance across 2.54 Å (Mg–P, the film's atom first); contacts within 1.17 times their covalent radii and 0.7 Å of both atoms' shortest: Mg–P 9.5 per nm² at 2.54–2.79 Å, Sn–Th 4.7 per nm² at 3.17–3.51 Å", "structure": {"cell_A": [[4.994, 7.062, 0.0], [-9.988, 7.062, 0.0], [0.0, 0.0, 60.48]], "symbols": "P Th P Th P Th P P Th P Th P Th P P Th P Th P Th P P Th P Th P Th P P Th P Th P Th P P Th P Th P Th P P Th P Th P Th P P Th P Th P Th P P Th P Th P Th P P Th P Th P Th P P Th P Th P Th P P Th P Th P Th P P Th P Th P Th P P Th P Th P Th P P Th P Th P Th P P Th P Th P Th P Mg Mg Sn Mg Mg Sn Mg Mg Sn Mg Mg Sn Mg Mg Sn Mg Mg Sn Mg Mg Sn Mg Mg Sn Mg Mg Sn Mg Mg Sn Mg Mg Sn Mg Mg Sn Mg Mg Sn Mg Mg Sn Mg Mg Sn Mg Mg Sn Mg Mg Sn Mg Mg Sn Mg Mg Sn Mg Mg Sn Mg Mg Sn Mg Mg Sn Mg Mg Sn Mg Mg Sn Mg Mg Sn Mg Mg Sn Mg Mg Sn Mg Mg Sn Mg Mg Sn Mg Mg Sn", "substrate_atoms": 112, "positions_from_the_learned_potential_A": [[0.76, 3.3, 6.92], [-0.4, 5.73, 7.77], [-5.86, 7.71, 7.79], [-0.76, 1.59, 8.49], [-5.71, 12.68, 8.72], [-7.09, 10.12, 8.92], [0.38, 4.24, 9.98], [-8.39, 7.72, 9.92], [1.91, 6.64, 10.66], [-4.71, 9.4, 10.82], [-1.92, 5.28, 11.36], [2.86, 4.05, 11.94], [0.6, 2.22, 12.17], [-7.42, 7.06, 12.91], [-3.67, 7.06, 12.91], [-5.62, 9.27, 13.67], [-0.86, 4.08, 13.87], [1.87, 5.3, 14.44], [1.64, 2.32, 15.01], [-1.87, 6.62, 15.2], [-4.6, 7.72, 15.97], [-5.85, 11.25, 15.97], [-0.62, 3.09, 16.73], [0.39, 5.85, 16.93], [-6.87, 8.83, 17.5], [-9.6, 7.62, 18.07], [3.12, 5.74, 18.26], [-4.92, 10.59, 19.02], [1.32, 3.53, 19.02], [-0.62, 5.74, 19.79], [-5.85, 7.62, 19.98], [-0.62, 1.77, 20.55], [4.14, 5.85, 21.12], [-6.87, 10.15, 21.32], [0.39, 4.19, 22.08], [-8.35, 7.72, 22.08], [1.87, 6.62, 22.85], [-4.6, 9.38, 23.04], [-1.87, 5.3, 23.61], [-7.1, 11.15, 24.18], [0.62, 2.21, 24.38], [-7.42, 7.06, 25.14], [-3.67, 7.06, 25.14], [-5.65, 9.28, 25.86], [-0.88, 4.07, 26.09], [1.87, 5.29, 26.66], [1.59, 2.3, 27.26], [-1.82, 6.67, 27.41], [-4.62, 7.78, 28.1], [-5.92, 11.28, 28.22], [-0.7, 3.11, 28.94], [0.49, 5.76, 29.17], [-6.94, 8.72, 29.63], [0.25, 0.56, 30.35], [3.16, 5.63, 30.56], [-4.92, 10.34, 31.23], [-1.74, 10.36, 6.92], [-7.89, 5.73, 7.77], [1.63, 7.71, 7.79], [-3.26, 8.65, 8.49], [-3.22, 5.62, 8.72], [0.4, 10.12, 8.92], [-2.12, 11.3, 9.98], [-0.9, 7.72, 9.92], [-5.58, 6.64, 10.66], [-2.21, 2.33, 10.82], [-4.42, 12.34, 11.36], [-4.63, 4.05, 11.94], [-1.89, 9.28, 12.17], [0.07, 7.06, 12.91], [3.82, 7.06, 12.91], [-3.12, 2.21, 13.67], [-3.35, 11.15, 13.87], [-5.62, 5.3, 14.44], [-0.86, 9.38, 15.01], [-4.37, 13.68, 15.2], [2.89, 7.72, 15.97], [-3.35, 4.19, 15.97], [-3.12, 10.15, 16.73], [-7.1, 5.85, 16.93], [0.62, 8.83, 17.5], [-2.11, 7.62, 18.07], [-4.37, 5.74, 18.26], [-2.42, 3.53, 19.02], [-1.17, 10.59, 19.02], [-8.11, 5.74, 19.79], [1.64, 7.62, 19.98], [-3.12, 8.83, 20.55], [-3.35, 5.85, 21.12], [-4.37, 3.09, 21.32], [-2.11, 11.25, 22.08], [-0.86, 7.72, 22.08], [-5.62, 6.62, 22.85], [-2.11, 2.32, 23.04], [-4.37, 12.36, 23.61], [-4.6, 4.08, 24.18], [-1.87, 9.27, 24.38], [0.07, 7.06, 25.14], [3.82, 7.06, 25.14], [1.85, 9.27, 25.89], [-3.4, 11.13, 26.06], [-5.63, 5.3, 26.64], [-0.87, 9.4, 27.28], [-4.38, 13.66, 27.44], [2.86, 7.74, 28.23], [-3.36, 4.23, 28.11], [-3.24, 10.18, 28.9], [-7.06, 5.79, 29.12], [0.65, 8.83, 29.71], [-2.06, 7.86, 30.43], [-4.21, 5.91, 30.24], [-2.42, 3.77, 31.12], [0.41, 2.43, 53.26], [2.51, 8.47, 53.27], [-1.87, 4.27, 53.56], [-3.52, 3.69, 51.18], [-0.21, 4.86, 51.18], [0.63, 7.81, 51.19], [0.61, 2.51, 48.83], [2.31, 8.41, 48.83], [-1.87, 4.28, 48.83], [-3.55, 3.68, 46.5], [-0.18, 4.88, 46.5], [0.63, 7.81, 46.5], [0.61, 2.51, 44.17], [2.31, 8.41, 44.17], [-1.87, 4.28, 44.17], [-3.55, 3.68, 41.85], [-0.18, 4.88, 41.85], [0.63, 7.81, 41.85], [0.61, 2.51, 39.52], [2.31, 8.41, 39.52], [-1.87, 4.28, 39.52], [-3.55, 3.68, 37.19], [-0.18, 4.88, 37.19], [0.63, 7.81, 37.19], [0.58, 2.54, 34.92], [2.44, 8.38, 35.08], [-1.85, 4.27, 34.87], [-4.05, 3.38, 33.04], [-0.75, 5.76, 31.45], [1.16, 7.55, 32.68], [-1.26, 7.14, 53.26], [-4.14, 6.12, 53.27], [-3.53, 8.98, 53.56], [-5.19, 8.4, 51.18], [-1.88, 9.57, 51.18], [-6.03, 5.45, 51.19], [-1.05, 7.21, 48.83], [-4.35, 6.05, 48.83], [-3.53, 8.99, 48.83], [-5.22, 8.39, 46.5], [-1.85, 9.58, 46.5], [-6.03, 5.46, 46.5], [-1.05, 7.21, 44.17], [-4.35, 6.05, 44.17], [-3.53, 8.99, 44.17], [-5.22, 8.39, 41.85], [-1.85, 9.58, 41.85], [-6.03, 5.46, 41.85], [-1.05, 7.21, 39.52], [-4.35, 6.05, 39.52], [-3.53, 8.99, 39.52], [-5.22, 8.39, 37.19], [-1.85, 9.58, 37.19], [-6.03, 5.46, 37.19], [-0.94, 7.18, 34.73], [-4.24, 6.08, 34.95], [-3.49, 8.94, 34.9], [-5.61, 8.46, 32.92], [-2.61, 9.72, 32.29], [-6.1, 5.42, 32.77], [-2.92, 11.85, 53.26], [-5.81, 10.82, 53.27], [-5.2, 13.69, 53.56], [3.14, 6.05, 51.18], [-8.54, 7.22, 51.18], [-7.69, 10.16, 51.19], [-2.72, 11.92, 48.83], [-6.01, 10.76, 48.83], [-5.2, 13.7, 48.83], [3.11, 6.04, 46.5], [-8.51, 7.23, 46.5], [-7.69, 10.16, 46.5], [-2.72, 11.92, 44.17], [-6.01, 10.76, 44.17], [-5.2, 13.7, 44.17], [3.11, 6.04, 41.85], [-8.51, 7.23, 41.85], [-7.69, 10.16, 41.85], [-2.72, 11.92, 39.52], [-6.01, 10.76, 39.52], [-5.2, 13.7, 39.52], [3.11, 6.04, 37.19], [-8.51, 7.23, 37.19], [-7.69, 10.16, 37.19], [-2.84, 11.86, 34.98], [-6.36, 11.1, 34.56], [-5.16, 13.74, 34.86], [-1.11, 1.87, 32.3], [-8.51, 6.98, 32.49], [1.83, 3.05, 32.39]], "relaxed_positions_A": [[0.76, 3.3, 6.92], [-0.4, 5.73, 7.77], [-5.86, 7.71, 7.79], [-0.76, 1.59, 8.49], [-5.71, 12.68, 8.72], [-7.09, 10.12, 8.92], [0.38, 4.24, 9.98], [-8.39, 7.72, 9.92], [1.91, 6.64, 10.66], [-4.71, 9.4, 10.82], [-1.92, 5.28, 11.36], [2.86, 4.05, 11.94], [0.6, 2.22, 12.17], [-7.42, 7.06, 12.91], [-3.67, 7.06, 12.91], [-5.62, 9.27, 13.67], [-0.86, 4.08, 13.87], [1.87, 5.3, 14.44], [1.64, 2.32, 15.01], [-1.87, 6.62, 15.2], [-4.6, 7.72, 15.97], [-5.85, 11.25, 15.97], [-0.62, 3.09, 16.73], [0.39, 5.85, 16.93], [-6.87, 8.83, 17.5], [-9.6, 7.62, 18.07], [3.12, 5.74, 18.26], [-4.92, 10.59, 19.02], [1.32, 3.53, 19.02], [-0.62, 5.74, 19.79], [-5.85, 7.62, 19.98], [-0.62, 1.77, 20.55], [4.14, 5.85, 21.12], [-6.87, 10.15, 21.32], [0.39, 4.19, 22.08], [-8.35, 7.72, 22.08], [1.87, 6.62, 22.85], [-4.6, 9.38, 23.04], [-1.87, 5.3, 23.61], [-7.1, 11.15, 24.18], [0.62, 2.21, 24.38], [-7.42, 7.06, 25.14], [-3.67, 7.06, 25.14], [-5.63, 9.28, 25.88], [-0.85, 4.09, 26.11], [1.9, 5.29, 26.69], [1.63, 2.31, 27.27], [-1.8, 6.66, 27.4], [-4.62, 7.74, 28.11], [-5.9, 11.25, 28.25], [-0.66, 3.12, 28.93], [0.49, 5.78, 29.2], [-6.93, 8.71, 29.68], [0.3, 0.55, 30.34], [3.2, 5.63, 30.62], [-4.91, 10.29, 31.22], [-1.74, 10.36, 6.92], [-7.89, 5.73, 7.77], [1.63, 7.71, 7.79], [-3.26, 8.65, 8.49], [-3.22, 5.62, 8.72], [0.4, 10.12, 8.92], [-2.12, 11.3, 9.98], [-0.9, 7.72, 9.92], [-5.58, 6.64, 10.66], [-2.21, 2.33, 10.82], [-4.42, 12.34, 11.36], [-4.63, 4.05, 11.94], [-1.89, 9.28, 12.17], [0.07, 7.06, 12.91], [3.82, 7.06, 12.91], [-3.12, 2.21, 13.67], [-3.35, 11.15, 13.87], [-5.62, 5.3, 14.44], [-0.86, 9.38, 15.01], [-4.37, 13.68, 15.2], [2.89, 7.72, 15.97], [-3.35, 4.19, 15.97], [-3.12, 10.15, 16.73], [-7.1, 5.85, 16.93], [0.62, 8.83, 17.5], [-2.11, 7.62, 18.07], [-4.37, 5.74, 18.26], [-2.42, 3.53, 19.02], [-1.17, 10.59, 19.02], [-8.11, 5.74, 19.79], [1.64, 7.62, 19.98], [-3.12, 8.83, 20.55], [-3.35, 5.85, 21.12], [-4.37, 3.09, 21.32], [-2.11, 11.25, 22.08], [-0.86, 7.72, 22.08], [-5.62, 6.62, 22.85], [-2.11, 2.32, 23.04], [-4.37, 12.36, 23.61], [-4.6, 4.08, 24.18], [-1.87, 9.27, 24.38], [0.07, 7.06, 25.14], [3.82, 7.06, 25.14], [1.87, 9.26, 25.9], [-3.38, 11.13, 26.09], [-5.61, 5.3, 26.65], [-0.85, 9.39, 27.28], [-4.37, 13.64, 27.46], [2.88, 7.71, 28.24], [-3.34, 4.2, 28.12], [-3.21, 10.15, 28.91], [-7.03, 5.79, 29.1], [0.69, 8.82, 29.71], [-2.03, 7.85, 30.43], [-4.19, 5.92, 30.26], [-2.42, 3.76, 31.12], [0.37, 2.45, 53.31], [2.48, 8.48, 53.32], [-1.9, 4.29, 53.61], [-3.56, 3.71, 51.23], [-0.25, 4.88, 51.23], [0.59, 7.82, 51.24], [0.57, 2.52, 48.88], [2.28, 8.42, 48.88], [-1.9, 4.29, 48.88], [-3.59, 3.7, 46.55], [-0.22, 4.89, 46.55], [0.59, 7.82, 46.55], [0.57, 2.52, 44.22], [2.28, 8.42, 44.22], [-1.9, 4.29, 44.22], [-3.59, 3.7, 41.9], [-0.22, 4.89, 41.9], [0.59, 7.82, 41.9], [0.57, 2.52, 39.57], [2.28, 8.42, 39.57], [-1.9, 4.29, 39.57], [-3.59, 3.7, 37.24], [-0.22, 4.89, 37.24], [0.59, 7.82, 37.24], [0.53, 2.54, 34.96], [2.42, 8.39, 35.12], [-1.88, 4.28, 34.94], [-3.99, 3.43, 33.1], [-0.73, 5.75, 31.53], [1.15, 7.59, 32.69], [-1.29, 7.16, 53.31], [-4.18, 6.13, 53.32], [-3.57, 9.0, 53.61], [-5.22, 8.41, 51.23], [-1.91, 9.59, 51.23], [-6.07, 5.47, 51.24], [-1.09, 7.23, 48.88], [-4.38, 6.07, 48.88], [-3.57, 9.0, 48.88], [-5.25, 8.41, 46.55], [-1.88, 9.6, 46.55], [-6.06, 5.47, 46.55], [-1.09, 7.23, 44.22], [-4.38, 6.07, 44.22], [-3.57, 9.0, 44.22], [-5.25, 8.41, 41.9], [-1.88, 9.6, 41.9], [-6.06, 5.47, 41.9], [-1.09, 7.23, 39.57], [-4.38, 6.07, 39.57], [-3.57, 9.0, 39.57], [-5.25, 8.41, 37.24], [-1.88, 9.6, 37.24], [-6.06, 5.47, 37.24], [-0.93, 7.16, 34.76], [-4.28, 6.06, 34.97], [-3.51, 8.94, 34.92], [-5.63, 8.54, 32.98], [-2.6, 9.7, 32.32], [-6.12, 5.41, 32.72], [-2.96, 11.86, 53.31], [-5.85, 10.84, 53.32], [-5.23, 13.7, 53.61], [3.1, 6.06, 51.23], [-8.57, 7.23, 51.23], [-7.73, 10.18, 51.24], [-2.76, 11.94, 48.88], [-6.05, 10.78, 48.88], [-5.23, 13.71, 48.88], [3.07, 6.05, 46.55], [-8.54, 7.24, 46.55], [-7.73, 10.18, 46.55], [-2.76, 11.94, 44.22], [-6.05, 10.78, 44.22], [-5.23, 13.71, 44.22], [3.07, 6.05, 41.9], [-8.54, 7.24, 41.9], [-7.73, 10.18, 41.9], [-2.76, 11.94, 39.57], [-6.05, 10.78, 39.57], [-5.23, 13.71, 39.57], [3.07, 6.05, 37.24], [-8.54, 7.24, 37.24], [-7.73, 10.18, 37.24], [-2.85, 11.89, 35.0], [-6.45, 11.12, 34.64], [-5.2, 13.73, 34.86], [-1.08, 1.9, 32.35], [-8.5, 7.09, 32.55], [1.78, 3.12, 32.41]], "largest_force_eV_per_A": 0.043}, "notes_on_the_results": {"warnings": ["Th₃P₄'s bare levels, and so the dipole, are those of its partly filled plane, and may be far from a real surface's. So may the line-up, where the crystals hardly bond.", "r²SCAN all but closes Mg₂Sn's gap, so its edges are less sure.", "In r²SCAN's narrower gaps the two crystals' bands overlap, so charge that passes between them may make the offsets too small.", "The joined cell has rearranged, moving an atom of Mg in Mg₂Sn by 3.0 Å, and another search could end elsewhere."]}, "run_times": ["structure search with the learned potential PET-MAD and D3 (202 atoms): 302 s on 16 vCPUs (AMD EPYC).", "r²SCAN+rVV10 potentials and edges of a bulk crystal in our DFT code, 2 runs (3 to 14 atoms): 4 to 12 s each on 16 vCPUs (AMD EPYC).", "HSE06 band edges of a bulk crystal in our DFT code, 2 runs (3 to 14 atoms): 6 to 38 s each on 16 vCPUs (AMD EPYC).", "r²SCAN+rVV10 relaxation of a slab in our DFT code, 3 runs (90 to 202 atoms): 56 to 609 s each on 16 vCPUs (AMD EPYC, Intel Xeon).", "r²SCAN+rVV10 single point of a slab in our DFT code, 3 runs (90 to 202 atoms): 104 to 577 s each on 16 vCPUs (AMD EPYC, Intel Xeon)."]}